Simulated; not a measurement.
{"series": "Adsorption of OH on bare Al₂O₃", "what_changes": "its form and face", "about": "These values are gathered from the members' own records, and the series may have further members that aren't given here. A pair of members is compared in the methods that have both. The methods disagree on it if two put it in opposite orders, each by more than any stated margin, and it's otherwise too close to tell if one is within that margin. Signs are counted likewise. A percentage is null where the mean size is within the margin. Agreement between methods doesn't show that they're right.", "quantities": [{"quantity": "adsorption energy, in eV", "methods_and_checks": ["Plane-wave PAW DFT, with one adsorbate in a periodic slab's cell. A learned potential proposed the poses, r²SCAN+rVV10 relaxed the best, and the other functionals took its lowest structure, which they relaxed again on metals and left as it was elsewhere, so another form may be lower in them. Each value is for the lowest structure found in which the adsorbate stays whole, counted from the clean slab and the free adsorbate, and is negative for binding. A member that reacted in every start, or in effect in its lowest structure, is missing. Reactions weren't searched for and no barrier was calculated, so a member with no remark on a lower product may be only metastable too. Members can also differ in their cell, as each one's coverage shows, and unlike surfaces in their slab's thickness and in how fully they're ended."], "members": [{"member": "bare α-Al₂O₃(0001)", "note": "0.7 per nm²; O bonded to the surface's Al at 1.73 Å; its class is unchecked against measurements", "r²SCAN+rVV10": -2.11, "rev-vdW-DF2": -2.39, "RPBE-D3": -2.2, "HSE06-D3": -1.66, "ωB97M-V": -1.48}, {"member": "bare α-Al₂O₃(1-102)", "note": "0.8 per nm²; O bonded to the surface's Al at 1.80 Å, hydrogen-bonded; its class is unchecked against measurements; its own record has a doubt", "r²SCAN+rVV10": -1.64, "rev-vdW-DF2": -1.93, "RPBE-D3": -1.74, "HSE06-D3": -1.13}, {"member": "bare amorphous Al₂O₃", "note": "0.9 per nm²; O bonded to the surface's Al at 1.84 Å, with 1 Al–O bond of the slab opened; its class is unchecked against measurements. ", "r²SCAN+rVV10": -2.26, "rev-vdW-DF2": -2.33, "RPBE-D3": -1.98, "HSE06-D3": -1.96, "ωB97M-V": -1.92}], "agreement": {"margin": 0.05, "all methods": {"on_each_member's_sign": {"agree": 3, "disagree": 0}, "on_each_pair's_order": {"agree": 2, "disagree": 1}}, "rev-vdW-DF2 against r²SCAN+rVV10": {"on_each_member's_sign": {"agree": 3, "disagree": 0}, "on_each_pair's_order": {"agree": 2, "disagree": 1}, "mean_difference": -0.213, "mean_absolute_difference_as_percent_of_the_mean_size": 10.6, "mean_absolute_difference_in_changes_between_members_as_percent_of_their_mean_size": 35.5}, "RPBE-D3 against r²SCAN+rVV10": {"on_each_member's_sign": {"agree": 3, "disagree": 0}, "on_each_pair's_order": {"agree": 2, "disagree": 1}, "mean_difference": 0.03, "mean_absolute_difference_as_percent_of_the_mean_size": 7.8, "mean_absolute_difference_in_changes_between_members_as_percent_of_their_mean_size": 61.3}, "HSE06-D3 against r²SCAN+rVV10": {"on_each_member's_sign": {"agree": 3, "disagree": 0}, "on_each_pair's_order": {"agree": 3, "disagree": 0}, "mean_difference": 0.42, "mean_absolute_difference_as_percent_of_the_mean_size": 21.0, "mean_absolute_difference_in_changes_between_members_as_percent_of_their_mean_size": 33.9}, "ωB97M-V against r²SCAN+rVV10": {"on_each_member's_sign": {"agree": 2, "disagree": 0}, "on_each_pair's_order": {"agree": 1, "disagree": 0}, "mean_difference": 0.485, "mean_absolute_difference_as_percent_of_the_mean_size": 22.2, "mean_absolute_difference_in_changes_between_members_as_percent_of_their_mean_size": 193.3}}}]}